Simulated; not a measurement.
{"property": "ideal shear strength", "host": "Nb", "host_structure": "bcc", "load": "shear on (1 1 0) along [1 -1 0]", "series": ["Ideal strengths of bcc Nb", "The ideal strength of bcc crystals in shear on (1 1 0) along [1 -1 0]"], "definition": "The crystal's (1 1 0) planes, whose normal is z, are sheared evenly towards [1 -1 0], which is x, with its atoms and the other five stresses relaxed. The ideal strength is the first peak of the true stress against the engineering strain, along a path that keeps the cell's periodicity and the symmetry that the load leaves. It is an upper bound for a crystal with no defects, and real ones usually fail far below it.", "method": "r²SCAN, PBEsol and RPBE each relaxed the crystal and followed its own path, in VASP 6.6.1 (a patched build), in a cell of 1 atom with 16,384 k-points and Methfessel–Paxton smearing of 0.16 eV. All values are from plane waves to 600 eV and the PAW dataset Nb_sv_GW. Stresses were corrected for the basis's Pulay stress. An optimiser of ours relaxed whatever the load's symmetry leaves free, until what was left should change the stress by about 1% or 0.02 GPa, though a point, even the peak, can be some 6% high where the crystal is about to give way. The highest point was then nudged, within that symmetry, and relaxed again more tightly. A fall of under 2% or 0.12 GPa isn't counted as a peak. The peak is the highest calculated point, so its strain can be off by half a step, and its stress can be about 2% low. The runs had no spin, and at the highest stress a start from parallel moments found no lower state. r²SCAN's path was tested near its highest stress, and further back if it was unstable there. The test took the phonons by finite displacements (Phonopy), at the 32 wavevectors of a supercell of 32 atoms with 125 k-points, and long waves in every direction from the elastic constants under that stress. It misses instabilities at other wavevectors, and any that has healed by that strain. Wavevectors are in the conventional cell's reciprocal vectors. There is no spin–orbit coupling, zero-point motion or temperature.", "known_errors": "On the cases calculated so far, the main method missed its check against published measurements, most of them taken from abstracts or at second hand: a crystal's lowest limit in shear differed from the stress at an indenter's first pop-in by 38% (1.9 GPa) at the median of 22 crystals, and was the higher in 12, and the order was right in 83% of the pairs whose measurements differ by over 30%. In a sample of cases, a finer k-mesh with less smearing moved most peaks by under 1%, but several metals' by up to 7%. Where a curve pauses, the mesh can also decide whether that pause counts as the first peak, and so change the value severalfold. Single points in a second code, our DFT code, on the same structures gave most peak stresses within 2%, and all over 1 GPa within 6%. A metal's first slope is less certain than its peak. ", "peak_stress_GPa": {"r2SCAN": 9.15, "PBEsol": 9.64, "RPBE": 8.71}, "agreement": "The methods span 0.93 GPa, or 10% of their mean size.", "strain_at_the_peak_percent": {"r2SCAN": 21.0, "PBEsol": 20.0, "RPBE": 21.0}, "how_the_path_ends": {"r2SCAN, PBEsol and RPBE": "The stress passes through a smooth peak."}, "earlier_instability": "In r²SCAN the path becomes unstable at about 5.3% strain and 2.66 GPa, which is 29% of its highest stress, by a long elastic wave that runs along about (-0.8, 0, 0.6) in x, y and z and moves the atoms along (0, 1, 0). Beyond that the crystal would leave this path. It may fail there, or turn into a less symmetric form that carries more, which wasn't followed.", "peak_stress_over_modulus_under_this_load_r2SCAN": 0.152, "unstrained_crystal": {"space_group": "Im-3m (229)", "conventional_cell_to_which_the_indices_refer": {"r2SCAN": {"a_ang": 3.303}, "PBEsol": {"a_ang": 3.272}, "RPBE": {"a_ang": 3.329}}, "modulus_under_this_load_from_the_elastic_constants_r2SCAN_GPa": 60, "the_same_from_a_parabola_through_the_path's_first_three_points_r2SCAN_GPa": 62, "structure_r2SCAN": {"cell_ang": [[-2.336, -1.652, 0.0], [2.336, -1.652, 0.0], [0.0, 1.652, 2.336]], "atoms_ang": ["Nb 0.000 0.000 0.000"]}}, "path_r2SCAN": {"columns": ["strain_percent", "stress_GPa", "energy_meV_per_atom", "volume_change_percent", "strain_along_z_percent", "the_Nb–Nb_bond_that_stretches_most_ang"], "rows": ["0.0 | 0.0 | 0.0 | 0.0 | 0.0 | 3.303", "1.4 | 0.83 | 0.7 | 0.0 | 0.0 | 3.326", "3.5 | 1.98 | 4.0 | 0.0 | 0.4 | 3.359", "7.0 | 3.32 | 14.2 | 0.2 | 2.2 | 3.409", "10.5 | 5.16 | 30.6 | 0.4 | 2.0 | 3.466", "14.0 | 7.12 | 54.8 | 0.7 | 2.6 | 3.528", "17.5 | 8.59 | 86.6 | 1.1 | 3.9 | 3.593", "19.2 | 9.04 | 104.2 | 1.3 | 4.5 | 3.626", "21.0 | 9.15 | 122.7 | 1.5 | 5.4 | 3.66", "22.8 | 8.81 | 141.2 | 1.6 | 6.5 | 3.697", "24.5 | 8.51 | 158.2 | 1.8 | 7.2 | 3.731"]}, "tests_of_stability_r2SCAN": {"columns": ["strain_percent", "lowest_phonon", "stiffness_of_the_softest_long_wave_GPa"], "rows": ["3.5 | 2.18 THz at q = (0.25, -0.25, 0.25) | 2.7", "7.0 | 2.40 THz at q = (0.25, 0.25, 0.25) | -2.6", "14.0 | 2.00 THz at q = (0.25, 0.25, 0.25) | -6.2", "19.2 | 1.16 THz at q = (0.25, 0.25, 0.25) | -5.6"]}, "path_PBEsol_strain_percent_and_stress_GPa": "0.0 0.0; 1.4 0.94; 3.5 2.16; 7.0 3.66; 10.5 5.86; 14.0 7.93; 17.5 9.31; 20.0 9.64; 21.0 9.56; 22.8 9.27; 24.5 8.93", "path_RPBE_strain_percent_and_stress_GPa": "0.0 0.0; 1.4 0.78; 3.5 1.85; 7.0 3.14; 10.5 4.87; 14.0 6.72; 17.5 8.13; 21.0 8.71; 22.8 8.57; 24.5 8.16", "at_the_highest_stress_r2SCAN": {"space_group": "C2/m (12)", "stresses_xx_yy_zz_yz_xz_xy_GPa_tension_positive": [-0.01, 0.0, -0.01, 0.0, 9.15, 0.0], "bonds_in_the_cell_with_their_lengths_unstrained_and_here_ang": ["1 Nb–Nb: 3.30 to 3.66", "2 Nb–Nb: 2.86 to 3.02", "1 Nb–Nb: 3.30 to 3.35", "2 Nb–Nb: 2.86 to 2.78", "1 Nb–Nb: 3.30 to 3.01"], "structure": {"cell_ang": [[-2.218, -1.674, 0.0], [2.218, -1.674, 0.0], [0.491, 1.674, 2.462]], "atoms_ang": ["Nb 0.000 0.000 0.000"]}}, "run_times": ["r²SCAN relaxation of the crystal, in VASP (1 atoms): 208 s on 16 vCPUs (AMD EPYC).", "r²SCAN relaxations along the path, in VASP, 4 runs (1 atoms): 235 to 1,462 s each on 16 vCPUs (AMD EPYC, Intel Xeon).", "r²SCAN single point at the peak, and a trial of moments, in VASP (1 atoms): 946 s on 16 vCPUs (AMD EPYC).", "r²SCAN phonons and stiffness of the unstrained crystal, in VASP (32 atoms): 2,210 s on 32 vCPUs (AMD EPYC).", "r²SCAN phonons and stiffness of the strained crystal, in VASP, 4 runs (32 atoms): 10,077 to 13,654 s each on 32 vCPUs (AMD EPYC, Intel Xeon).", "PBEsol relaxation of the crystal, in VASP (1 atoms): 25 s on 16 vCPUs (AMD EPYC).", "PBEsol relaxations along the path, in VASP, 2 runs (1 atoms): 676 to 1,401 s each on 16 vCPUs (AMD EPYC).", "RPBE relaxation of the crystal, in VASP (1 atoms): 26 s on 16 vCPUs (AMD EPYC).", "RPBE relaxations along the path, in VASP (1 atoms): 1,223 s on 16 vCPUs (Intel Xeon)."]}